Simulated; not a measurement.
{"series": "Wet etching by HF₂⁻, with 3 further water molecules: Ge–H, with F or SiH₃ on the centre", "what_changes": "the number of SiH₃ groups on the centre", "about": "These values are gathered from the members' own records, and the series may have further members that aren't given here. A pair of members is compared in the methods that have both. The methods disagree on it if two put it in opposite orders, each by more than any stated margin, and it's otherwise too close to tell if one is within that margin. Signs are counted likewise. A percentage is null where the mean size is within the margin. Agreement between methods doesn't show that they're right.", "quantities": [{"quantity": "the free-energy barrier at 25 °C, in kJ/mol, as the largest rise from the separate reactants, their complex or an intermediate", "methods_and_checks": ["Each cluster is a free molecule, whose name gives the bond that breaks after a dash, or as atoms 1 and 2 of its SMILES, and one step's rate isn't a film's etch rate. The functionals' values are def2-TZVPD single points by PySCF 2.15.1, in SMD water unless another continuum is named, on B3LYP-D4's structures, which a learned potential proposed, and with B3LYP-D4's vibrations. Any CCSD(T) is Psi4 1.11's DLPNO, with MP2's correction to the basis limit and ωB97M-V's solvation. The separate reactants are the cluster alone, and the etchant with its waters, each at 1 mol/L but for water, which is pure. Every method's barrier is along the path whose top is the lowest found by ωB97M-V, though it may start from a minimum beside that path, and every method's highest free energy is on that same path, which needn't be the lowest by the other methods. These calculations missed their check against measurements. ωB97M-V's barriers are 13 kJ/mol (17%) off on average for molecules in water, and order 49 of 53 clearly different pairs rightly, but its differences are about as far off as the measured ones are large. Against films' etch rates it's 27 kJ/mol (30%) off for Si, Ge and their compounds, and 44 (54%) too low for metals' oxides. It orders only 24 of 35 clear pairs of films rightly, and wrongly makes nitride faster than silica in dilute HF, and Ge slower than Si in H₂O₂."], "members": [{"member": "GeF₃–H", "note": "Associative.", "ωB97M-V": 57.0, "PBE0-D3(BJ)": 56.9, "r²SCAN-D4": 44.6, "LC-ωPBE-D3(BJ)": 60.5, "CCSD(T)": 69.9, "ωB97M-V in C-PCM": 51.9}, {"member": "Ge(SiH₃)F₂–H", "note": "Associative.", "ωB97M-V": 113.6, "PBE0-D3(BJ)": 108.5, "r²SCAN-D4": 78.4, "LC-ωPBE-D3(BJ)": 125.1, "ωB97M-V in C-PCM": 106.7}, {"member": "Ge(SiH₃)₂F–H", "note": "Direct.", "ωB97M-V": 125.0, "PBE0-D3(BJ)": 127.2, "r²SCAN-D4": 109.6, "LC-ωPBE-D3(BJ)": 135.0, "ωB97M-V in C-PCM": 127.3}, {"member": "Ge(SiH₃)₃–H", "note": "Direct.", "ωB97M-V": 148.7, "PBE0-D3(BJ)": 148.3, "r²SCAN-D4": 133.4, "LC-ωPBE-D3(BJ)": 157.7, "ωB97M-V in C-PCM": 149.1}], "agreement": {"margin": 4.0, "all methods": {"on_each_member's_sign": {"agree": 4, "disagree": 0}, "on_each_pair's_order": {"agree": 6, "disagree": 0}}, "PBE0-D3(BJ) against ωB97M-V": {"on_each_member's_sign": {"agree": 4, "disagree": 0}, "on_each_pair's_order": {"agree": 6, "disagree": 0}, "mean_difference": -0.85, "mean_absolute_difference_as_percent_of_the_mean_size": 1.8, "mean_absolute_difference_in_changes_between_members_as_percent_of_their_mean_size": 7.7}, "r²SCAN-D4 against ωB97M-V": {"on_each_member's_sign": {"agree": 4, "disagree": 0}, "on_each_pair's_order": {"agree": 6, "disagree": 0}, "mean_difference": -19.6, "mean_absolute_difference_as_percent_of_the_mean_size": 17.6, "mean_absolute_difference_in_changes_between_members_as_percent_of_their_mean_size": 23.9}, "LC-ωPBE-D3(BJ) against ωB97M-V": {"on_each_member's_sign": {"agree": 4, "disagree": 0}, "on_each_pair's_order": {"agree": 6, "disagree": 0}, "mean_difference": 8.5, "mean_absolute_difference_as_percent_of_the_mean_size": 7.7, "mean_absolute_difference_in_changes_between_members_as_percent_of_their_mean_size": 8.7}, "ωB97M-V in C-PCM against ωB97M-V": {"on_each_member's_sign": {"agree": 4, "disagree": 0}, "on_each_pair's_order": {"agree": 6, "disagree": 0}, "mean_difference": -2.32, "mean_absolute_difference_as_percent_of_the_mean_size": 3.3, "mean_absolute_difference_in_changes_between_members_as_percent_of_their_mean_size": 11.6}}}, {"quantity": "the path's highest free energy above the separate reactants at 25 °C, in kJ/mol", "methods_and_checks": ["Each cluster is a free molecule, whose name gives the bond that breaks after a dash, or as atoms 1 and 2 of its SMILES, and one step's rate isn't a film's etch rate. The functionals' values are def2-TZVPD single points by PySCF 2.15.1, in SMD water unless another continuum is named, on B3LYP-D4's structures, which a learned potential proposed, and with B3LYP-D4's vibrations. Any CCSD(T) is Psi4 1.11's DLPNO, with MP2's correction to the basis limit and ωB97M-V's solvation. The separate reactants are the cluster alone, and the etchant with its waters, each at 1 mol/L but for water, which is pure. Every method's barrier is along the path whose top is the lowest found by ωB97M-V, though it may start from a minimum beside that path, and every method's highest free energy is on that same path, which needn't be the lowest by the other methods. These calculations missed their check against measurements. ωB97M-V's barriers are 13 kJ/mol (17%) off on average for molecules in water, and order 49 of 53 clearly different pairs rightly, but its differences are about as far off as the measured ones are large. Against films' etch rates it's 27 kJ/mol (30%) off for Si, Ge and their compounds, and 44 (54%) too low for metals' oxides. It orders only 24 of 35 clear pairs of films rightly, and wrongly makes nitride faster than silica in dilute HF, and Ge slower than Si in H₂O₂."], "members": [{"member": "GeF₃–H", "ωB97M-V": 44.9, "PBE0-D3(BJ)": 46.9, "r²SCAN-D4": 35.7, "LC-ωPBE-D3(BJ)": 56.3, "CCSD(T)": 69.9, "ωB97M-V in C-PCM": 42.9}, {"member": "Ge(SiH₃)F₂–H", "ωB97M-V": 113.6, "PBE0-D3(BJ)": 108.5, "r²SCAN-D4": 78.4, "LC-ωPBE-D3(BJ)": 125.1, "ωB97M-V in C-PCM": 106.7}, {"member": "Ge(SiH₃)₂F–H", "ωB97M-V": 125.0, "PBE0-D3(BJ)": 127.2, "r²SCAN-D4": 109.6, "LC-ωPBE-D3(BJ)": 135.0, "ωB97M-V in C-PCM": 127.3}, {"member": "Ge(SiH₃)₃–H", "ωB97M-V": 148.7, "PBE0-D3(BJ)": 148.3, "r²SCAN-D4": 133.4, "LC-ωPBE-D3(BJ)": 157.7, "ωB97M-V in C-PCM": 149.1}], "agreement": {"margin": 4.0, "all methods": {"on_each_member's_sign": {"agree": 4, "disagree": 0}, "on_each_pair's_order": {"agree": 6, "disagree": 0}}, "PBE0-D3(BJ) against ωB97M-V": {"on_each_member's_sign": {"agree": 4, "disagree": 0}, "on_each_pair's_order": {"agree": 6, "disagree": 0}, "mean_difference": -0.325, "mean_absolute_difference_as_percent_of_the_mean_size": 2.2, "mean_absolute_difference_in_changes_between_members_as_percent_of_their_mean_size": 7.5}, "r²SCAN-D4 against ωB97M-V": {"on_each_member's_sign": {"agree": 4, "disagree": 0}, "on_each_pair's_order": {"agree": 6, "disagree": 0}, "mean_difference": -18.8, "mean_absolute_difference_as_percent_of_the_mean_size": 17.4, "mean_absolute_difference_in_changes_between_members_as_percent_of_their_mean_size": 24.2}, "LC-ωPBE-D3(BJ) against ωB97M-V": {"on_each_member's_sign": {"agree": 4, "disagree": 0}, "on_each_pair's_order": {"agree": 6, "disagree": 0}, "mean_difference": 10.5, "mean_absolute_difference_as_percent_of_the_mean_size": 9.7, "mean_absolute_difference_in_changes_between_members_as_percent_of_their_mean_size": 2.8}, "ωB97M-V in C-PCM against ωB97M-V": {"on_each_member's_sign": {"agree": 4, "disagree": 0}, "on_each_pair's_order": {"agree": 6, "disagree": 0}, "mean_difference": -1.55, "mean_absolute_difference_as_percent_of_the_mean_size": 2.7, "mean_absolute_difference_in_changes_between_members_as_percent_of_their_mean_size": 9.3}}}]}